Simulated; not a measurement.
{"series": "Adsorption of compounds of Al on a free monolayer of MoS₂", "what_changes": "the ligands", "about": "These values are gathered from the members' own records, and the series may have further members that aren't given here. A pair of members is compared in the methods that have both. The methods disagree on it if two put it in opposite orders, each by more than any stated margin, and it's otherwise too close to tell if one is within that margin. Signs are counted likewise. A percentage is null where the mean size is within the margin. Agreement between methods doesn't show that they're right.", "quantities": [{"quantity": "adsorption energy, in eV", "methods_and_checks": ["Plane-wave PAW DFT, with one adsorbate in a periodic slab's cell. A learned potential proposed the poses, r²SCAN+rVV10 relaxed the best, and the other functionals took its lowest structure, which they relaxed again on metals and left as it was elsewhere, so another form may be lower in them. Each value is for the lowest structure found in which the adsorbate stays whole, counted from the clean slab and the free adsorbate, and is negative for binding. A member that reacted in every start, or in effect in its lowest structure, is missing. Reactions weren't searched for and no barrier was calculated, so a member with no remark on a lower product may be only metastable too. Members can also differ in their cell, as each one's coverage shows, and unlike surfaces in their slab's thickness and in how fully they're ended."], "members": [{"member": "AlCl3", "note": "0.7 per nm²; Al bonded to the surface's S at 2.52 Å; counted from the monomer, though its vapour can be largely dimers; its class is unchecked against measurements", "r²SCAN+rVV10": -0.75, "rev-vdW-DF2": -0.71, "RPBE-D3": -0.81, "HSE06-D3": -1.09, "ωB97M-V": -0.8}, {"member": "AlMeCl2", "note": "0.7 per nm²; Al bonded to the surface's S at 2.63 Å; counted from the monomer, though its vapour can be largely dimers; its class is unchecked against measurements", "r²SCAN+rVV10": -0.64, "rev-vdW-DF2": -0.61, "RPBE-D3": -0.69, "HSE06-D3": -0.95, "ωB97M-V": -0.69}, {"member": "AlHMe2", "note": "0.7 per nm²; Al bonded to the surface's S at 2.63 Å; counted from the monomer, though its vapour can be largely dimers; its class is unchecked against measurements", "r²SCAN+rVV10": -0.58, "rev-vdW-DF2": -0.54, "RPBE-D3": -0.62, "HSE06-D3": -0.79, "ωB97M-V": -0.6}, {"member": "AlMe2Cl", "note": "0.7 per nm²; Al partly bonded to the surface's S at 2.73 Å; counted from the monomer, though its vapour can be largely dimers; its class is unchecked against measurements", "r²SCAN+rVV10": -0.57, "rev-vdW-DF2": -0.54, "RPBE-D3": -0.62, "HSE06-D3": -0.84, "ωB97M-V": -0.64}, {"member": "AlMe3", "note": "0.7 per nm²; Al partly bonded to the surface's S at 2.80 Å; counted from the monomer, though its vapour can be largely dimers; its class is unchecked against measurements", "r²SCAN+rVV10": -0.54, "rev-vdW-DF2": -0.51, "RPBE-D3": -0.59, "HSE06-D3": -0.78, "ωB97M-V": -0.61}, {"member": "AlMe2(OiPr)", "note": "0.7 per nm²; Al partly bonded to the surface's S at 2.81 Å; counted from the monomer, though its vapour can be largely dimers; its class is unchecked against measurements", "r²SCAN+rVV10": -0.68, "rev-vdW-DF2": -0.64, "RPBE-D3": -0.72, "HSE06-D3": -0.96, "ωB97M-V": -0.78}, {"member": "AlEt3", "note": "0.7 per nm²; no bond to the surface; counted from the monomer, though its vapour can be largely dimers; its class is unchecked against measurements", "r²SCAN+rVV10": -0.75, "rev-vdW-DF2": -0.74, "RPBE-D3": -0.83, "HSE06-D3": -1.07, "ωB97M-V": -0.9}, {"member": "Al(NMe2)3", "note": "0.7 per nm²; no bond to the surface; counted from the monomer, though its vapour can be largely dimers; its class is unchecked against measurements", "r²SCAN+rVV10": -0.78, "rev-vdW-DF2": -0.76, "RPBE-D3": -0.86, "HSE06-D3": -1.06, "ωB97M-V": -0.91}], "agreement": {"margin": 0.05, "all methods": {"on_each_member's_sign": {"agree": 8, "disagree": 0}, "on_each_pair's_order": {"agree": 19, "disagree": 0, "too_close_to_tell": 9}}, "rev-vdW-DF2 against r²SCAN+rVV10": {"on_each_member's_sign": {"agree": 8, "disagree": 0}, "on_each_pair's_order": {"agree": 21, "disagree": 0, "too_close_to_tell": 7}, "mean_difference": 0.03, "mean_absolute_difference_as_percent_of_the_mean_size": 4.5, "mean_absolute_difference_in_changes_between_members_as_percent_of_their_mean_size": 10.9}, "RPBE-D3 against r²SCAN+rVV10": {"on_each_member's_sign": {"agree": 8, "disagree": 0}, "on_each_pair's_order": {"agree": 21, "disagree": 0, "too_close_to_tell": 7}, "mean_difference": -0.0562, "mean_absolute_difference_as_percent_of_the_mean_size": 8.5, "mean_absolute_difference_in_changes_between_members_as_percent_of_their_mean_size": 16.3}, "HSE06-D3 against r²SCAN+rVV10": {"on_each_member's_sign": {"agree": 8, "disagree": 0}, "on_each_pair's_order": {"agree": 21, "disagree": 0, "too_close_to_tell": 7}, "mean_difference": -0.281, "mean_absolute_difference_as_percent_of_the_mean_size": 42.5, "mean_absolute_difference_in_changes_between_members_as_percent_of_their_mean_size": 45.7}, "ωB97M-V against r²SCAN+rVV10": {"on_each_member's_sign": {"agree": 8, "disagree": 0}, "on_each_pair's_order": {"agree": 19, "disagree": 0, "too_close_to_tell": 9}, "mean_difference": -0.08, "mean_absolute_difference_as_percent_of_the_mean_size": 12.1, "mean_absolute_difference_in_changes_between_members_as_percent_of_their_mean_size": 46.6}}}]}